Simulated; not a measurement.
{"formula": "K2LiBe2F7", "space_group": "P-42_1m", "property": "Bader charges", "method": {"name": "r²SCAN, with Bader's analysis of the density", "program": "our DFT code", "known_error": "In our tests on over 100 crystals, our DFT code's and VASP's mean charges of an element differed by 0.01 e in the median, and by about 0.3 e at most, in perchlorates, where our DFT code's match a calculation with all the electrons."}, "notes": ["A Bader charge is not an oxidation state: in a salt it's usually smaller, and in an alloy it also counts how the atoms share the space.", "Our own script averages the atoms' charges, and gives any maximum of the density on a bond between two like atoms of a non-metal or metalloid to those atoms.", "The remaining notes are on the crystal's structure and ground state.", "The gap of a halide in r²SCAN is typically 25 to 35% too narrow, by our tests."], "structure": {"cell": {"a": 7.905, "c": 5.249}, "sites": [["K", "4e", 0.1624, 0.6624, 0.4893], ["Li", "2a", 0, 0, 0], ["Be", "4e", 0.3626, 0.8626, 0.0446], ["F", "2c", 0, 0.5, 0.8653], ["F", "4e", 0.3593, 0.8593, 0.7556], ["F", "8f", 0.0789, 0.1946, 0.832]], "relaxed_in": "r²SCAN", "starting_structure": "a guess, made by putting other elements into another crystal's structure, and relaxing or resizing it with learned potentials"}, "values": {"mean_charges_e": {"K": 0.9, "Li": 0.92, "Be": 1.78, "F": -0.9}, "mean_basin_volumes_Å3": {"K": 18.9, "Li": 3.1, "Be": 1.3, "F": 16.6}}, "ground_state": {"method": "r²SCAN", "program": "our DFT code", "energy_above_hull_meV_per_atom": 0, "magnetic_order": "none"}, "notes_on_the_results": {"notes": ["The basins leave out 3% of the cell, where the density is under 0.001 electrons per bohr³."]}, "run_times": {"this_property": ["Our DFT code, r²SCAN single point with Bader charges (24 atoms, 175 k-points): 42 s on 4 vCPUs (Intel Xeon)."]}}